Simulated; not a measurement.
{"series": "Diffusion of Ag along the Σ11 (113)[1-10] symmetric tilt boundary of metals", "what_changes": "the host", "about": "These values are gathered from the members' own records, and the series may have further members that aren't given here. A pair of members is compared in the methods that have both. The methods disagree on it if two put it in opposite orders, each by more than any stated margin, and it's otherwise too close to tell if one is within that margin. Signs are counted likewise. A percentage is null where the mean size is within the margin. Agreement between methods doesn't show that they're right.", "quantities": [{"quantity": "activation energy in the easiest direction, in eV", "methods_and_checks": ["r²SCAN forms and saddles in the DFT code, from a learned potential's search, with the other methods as single points on those structures, scaled to their own lattices. They're at 0 K, with one defect in a small periodic cell. Each activation energy counts from the lowest state in its own cell, so a boundary that binds the mover can have a higher one than the crystal and still carry more. H, B, C, N and O were made to travel only as interstitials. This sort missed its lab check, of activation energies in metals. Differences between guests in one metal were off by 0.41 eV, or 148% of their measured size. Differences between metals' self-diffusion were off by 0.50 eV, or 54% of their measured size. Most guests' measurements are of the triple product, which includes segregation, and were compared with the route's top over the guest in the perfect crystal. The median of three of our higher-energy boundaries stood for a polycrystal. Each was taken in its easiest direction, though a real polycrystal needs the harder ones too."], "members": [{"member": "Cu (fcc)", "r²SCAN": 1.35, "PBEsol": 1.43, "RPBE": 1.14}, {"member": "Rh (fcc)", "r²SCAN": 2.51, "PBEsol": 2.74, "RPBE": 2.32}, {"member": "Ir (fcc)", "r²SCAN": 2.77, "PBEsol": 3.02, "RPBE": 2.61}], "agreement": {"margin": 0.05, "all methods": {"on_each_member's_sign": {"agree": 3, "disagree": 0}, "on_each_pair's_order": {"agree": 3, "disagree": 0}}, "PBEsol against r²SCAN": {"on_each_member's_sign": {"agree": 3, "disagree": 0}, "on_each_pair's_order": {"agree": 3, "disagree": 0}, "mean_difference": 0.187, "mean_absolute_difference_as_percent_of_the_mean_size": 8.4, "mean_absolute_difference_in_changes_between_members_as_percent_of_their_mean_size": 12.0}, "RPBE against r²SCAN": {"on_each_member's_sign": {"agree": 3, "disagree": 0}, "on_each_pair's_order": {"agree": 3, "disagree": 0}, "mean_difference": -0.187, "mean_absolute_difference_as_percent_of_the_mean_size": 8.4, "mean_absolute_difference_in_changes_between_members_as_percent_of_their_mean_size": 3.5}}}, {"quantity": "segregation energy of the lowest state, in eV (negative where it's bound)", "methods_and_checks": ["r²SCAN forms and saddles in the DFT code, from a learned potential's search, with the other methods as single points on those structures, scaled to their own lattices. They're at 0 K, with one defect in a small periodic cell. Each activation energy counts from the lowest state in its own cell, so a boundary that binds the mover can have a higher one than the crystal and still carry more. H, B, C, N and O were made to travel only as interstitials. This sort missed its lab check, of activation energies in metals. Differences between guests in one metal were off by 0.41 eV, or 148% of their measured size. Differences between metals' self-diffusion were off by 0.50 eV, or 54% of their measured size. Most guests' measurements are of the triple product, which includes segregation, and were compared with the route's top over the guest in the perfect crystal. The median of three of our higher-energy boundaries stood for a polycrystal. Each was taken in its easiest direction, though a real polycrystal needs the harder ones too."], "members": [{"member": "Cu (fcc)", "r²SCAN": -0.25, "PBEsol": -0.24, "RPBE": -0.21}, {"member": "Rh (fcc)", "r²SCAN": -0.36, "PBEsol": -0.35, "RPBE": -0.34}, {"member": "Ir (fcc)", "r²SCAN": -0.44, "PBEsol": -0.43, "RPBE": -0.43}], "agreement": {"margin": 0.05, "all methods": {"on_each_member's_sign": {"agree": 3, "disagree": 0}, "on_each_pair's_order": {"agree": 3, "disagree": 0}}, "PBEsol against r²SCAN": {"on_each_member's_sign": {"agree": 3, "disagree": 0}, "on_each_pair's_order": {"agree": 3, "disagree": 0}, "mean_difference": 0.01, "mean_absolute_difference_as_percent_of_the_mean_size": 2.9, "mean_absolute_difference_in_changes_between_members_as_percent_of_their_mean_size": 0.0}, "RPBE against r²SCAN": {"on_each_member's_sign": {"agree": 3, "disagree": 0}, "on_each_pair's_order": {"agree": 3, "disagree": 0}, "mean_difference": 0.0233, "mean_absolute_difference_as_percent_of_the_mean_size": 6.7, "mean_absolute_difference_in_changes_between_members_as_percent_of_their_mean_size": 15.8}}}, {"quantity": "activation energy in the easiest direction less the perfect crystal's, in eV", "methods_and_checks": ["r²SCAN forms and saddles in the DFT code, from a learned potential's search, with the other methods as single points on those structures, scaled to their own lattices. They're at 0 K, with one defect in a small periodic cell. Each activation energy counts from the lowest state in its own cell, so a boundary that binds the mover can have a higher one than the crystal and still carry more. H, B, C, N and O were made to travel only as interstitials. This sort missed its lab check, of activation energies in metals. Differences between guests in one metal were off by 0.41 eV, or 148% of their measured size. Differences between metals' self-diffusion were off by 0.50 eV, or 54% of their measured size. Most guests' measurements are of the triple product, which includes segregation, and were compared with the route's top over the guest in the perfect crystal. The median of three of our higher-energy boundaries stood for a polycrystal. Each was taken in its easiest direction, though a real polycrystal needs the harder ones too."], "members": [{"member": "Cu (fcc)", "r²SCAN": -0.45, "PBEsol": -0.48, "RPBE": -0.42}, {"member": "Rh (fcc)", "r²SCAN": -0.95, "PBEsol": -1.09, "RPBE": -0.88}, {"member": "Ir (fcc)", "r²SCAN": -1.27, "PBEsol": -1.39, "RPBE": -1.17}], "agreement": {"margin": 0.05, "all methods": {"on_each_member's_sign": {"agree": 3, "disagree": 0}, "on_each_pair's_order": {"agree": 3, "disagree": 0}}, "PBEsol against r²SCAN": {"on_each_member's_sign": {"agree": 3, "disagree": 0}, "on_each_pair's_order": {"agree": 3, "disagree": 0}, "mean_difference": -0.0967, "mean_absolute_difference_as_percent_of_the_mean_size": 10.9, "mean_absolute_difference_in_changes_between_members_as_percent_of_their_mean_size": 13.4}, "RPBE against r²SCAN": {"on_each_member's_sign": {"agree": 3, "disagree": 0}, "on_each_pair's_order": {"agree": 3, "disagree": 0}, "mean_difference": 0.0667, "mean_absolute_difference_as_percent_of_the_mean_size": 7.5, "mean_absolute_difference_in_changes_between_members_as_percent_of_their_mean_size": 8.5}}}, {"quantity": "activation energy of that mover's dilute flux in the easiest direction less the perfect crystal's, in eV (with the segregation energy counted)", "methods_and_checks": ["r²SCAN forms and saddles in the DFT code, from a learned potential's search, with the other methods as single points on those structures, scaled to their own lattices. They're at 0 K, with one defect in a small periodic cell. Each activation energy counts from the lowest state in its own cell, so a boundary that binds the mover can have a higher one than the crystal and still carry more. H, B, C, N and O were made to travel only as interstitials. This sort missed its lab check, of activation energies in metals. Differences between guests in one metal were off by 0.41 eV, or 148% of their measured size. Differences between metals' self-diffusion were off by 0.50 eV, or 54% of their measured size. Most guests' measurements are of the triple product, which includes segregation, and were compared with the route's top over the guest in the perfect crystal. The median of three of our higher-energy boundaries stood for a polycrystal. Each was taken in its easiest direction, though a real polycrystal needs the harder ones too."], "members": [{"member": "Cu (fcc)", "r²SCAN": -0.7, "PBEsol": -0.73, "RPBE": -0.62}, {"member": "Rh (fcc)", "r²SCAN": -1.31, "PBEsol": -1.43, "RPBE": -1.22}, {"member": "Ir (fcc)", "r²SCAN": -1.71, "PBEsol": -1.82, "RPBE": -1.6}], "agreement": {"margin": 0.05, "all methods": {"on_each_member's_sign": {"agree": 3, "disagree": 0}, "on_each_pair's_order": {"agree": 3, "disagree": 0}}, "PBEsol against r²SCAN": {"on_each_member's_sign": {"agree": 3, "disagree": 0}, "on_each_pair's_order": {"agree": 3, "disagree": 0}, "mean_difference": -0.0867, "mean_absolute_difference_as_percent_of_the_mean_size": 7.0, "mean_absolute_difference_in_changes_between_members_as_percent_of_their_mean_size": 8.9}, "RPBE against r²SCAN": {"on_each_member's_sign": {"agree": 3, "disagree": 0}, "on_each_pair's_order": {"agree": 3, "disagree": 0}, "mean_difference": 0.0933, "mean_absolute_difference_as_percent_of_the_mean_size": 7.5, "mean_absolute_difference_in_changes_between_members_as_percent_of_their_mean_size": 3.0}}}]}